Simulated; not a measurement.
{"film": "amorphous In–Ga–Zn oxide (In:Ga:Zn = 2:3:1)", "defect": "one added Cl", "series": "Added Cl atoms in amorphous In–Ga–Zn oxide (In:Ga:Zn = 2:3:1), from site to site", "method": "Plane-wave PAW DFT in our DFT code, at the one k-point (¼, ¼, ¼) and at the film's own fixed lattice. r²SCAN found the structures, with the middle of a smooth cutoff at 330 eV in the searches and then at 540 eV. HSE06, DD-PBE0 and HISS are single points at those structures, at 510 eV. DD-PBE0 has 1/ε∞ = 0.282 of exact exchange, by the film's calculated ε∞, and HISS is a double range-separated hybrid. An even number of electrons was relaxed without spin, and then tested for a lower magnetic state in r²SCAN, but not in the hybrids. \"HSE06, relaxed\" is no single point, but has each structure converged again in HSE06. At each charge DFT relaxed starting structures about the site. Where a first round of those gave a form of the wanted sort, with an even number of electrons, a learned potential proposed more. The lowest form of that sort was taken, which needn't be the lowest in the cell. Where hops were searched, it then settled, step by step, into any lower minimum that it reaches with its charge kept, either over less than 0.2 eV or, if that minimum is no hop away, by a way no higher than its lowest hop. The film wasn't annealed about it. Only the ion Cl⁻ was searched, between the film's atoms or in the place of an O that it pushes out. The first starts lay within about 3.5 Å of the chosen O, and were followed wherever they relaxed to. A hop moves the defect by over 1.5 Å, or changes which anions are bonded to each other. It keeps its charge all the way, and in r²SCAN has a barrier back of at least 0.15 eV. Ways on which the charge leaves for a band weren't aimed at, and don't count. A move of under 2.5 Å counts only if the ion both loses a metal and gains one. Changing places with an O was hardly searched. A hop may only cross the void that it's in, and leaving that can take several times as much, so the lowest doesn't show how mobile it is. A hop's barrier is r²SCAN's highest saddle over the start, with no zero-point energy or correction for images. Where it has several, those within 0.1 eV of that one were tested too, and some lower ones, as where its prefactor is large. Its rate adds the waiting time over any of them that lengthens the wait by a quarter or more in some method. An untested one may still be the slowest. A rate is along that one way, and counts no time in any minimum but the start. A hop's end may fall further. A single hop may be undone, so these aren't the activation energies of diffusion. Climbing-image nudged elastic bands (NEBs) ran towards the likeliest neighbouring minima. A saddle was sought at each hump, and any that converged was relaxed down both sides, until saddles, or NEBs with no hump, joined the two ends, or a few rounds had run. The lowest hops found are given, with each sort of end in turn. Rates are from harmonic transition-state theory with quantum modes and no thermal expansion, times Skodje and Truhlar's tunnelling factor for a parabolic barrier. A prefactor is one saddle's rate divided by exp(−barrier/kT), so it includes the zero-point energy, which the barrier leaves out. Every method's rate has r²SCAN's prefactor, in which any other mode within 15 cm⁻¹ of zero counts as 15. The modes are the whole cell's, at the lower cutoff. Structures and charges are r²SCAN's. A way that was still unjoined after a few rounds of NEBs was dropped, unless those put it under every joined hop, in which case more were run. In, Ga and Zn count as bonded to O, F or N within 2.65, 2.35 and 2.5 Å, and to Cl within 0.35 more. Two anions are bonded within 2.1 Å, or 2.3 with Cl. A metal's count of O leaves out an added O₂. Its bond to O is broken or made if it passes that length by 0.15 Å on both sides.", "film's_making": "The film is modelled by 8 cubic, periodic and stoichiometric cells of 174 atoms, with no surface and no hydrogen of their own. A learned potential cooled each from a melt, at 10 K/ps from 1,900 to 700 K, at no pressure. r²SCAN relaxed the cells to zero pressure, though a cube keeps a shear stress of about 1 GPa, and aged them: it put a vacancy (neutral, and +2) or a proton at each O, or a hydride beside each metal atom, relaxed, undid that and relaxed again, and kept any form that was over 0.04 eV lower with no O–O or metal–metal bond. A wider search can still find lower ones. A sputtered or ALD film isn't made so, and its structure may differ.", "known_errors": "At 14 sites of seven such defects in two compositions, r²SCAN's search was repeated with about twice the starts and paths. Two, of F and Cl in an O's place, found lower starts and hadn't ended. Of the others' 14 lowest barriers, eight stayed within 0.05 eV, and six fell, by 3 to 23%, so a lower hop is often missed. Converged again in cells four times as large, in r²SCAN at the lower cutoff, 13 barriers moved by 0.06 eV (root mean square; 4% of their mean), and one of them by about 20%. Another, which moves 26 atoms, didn't converge there. At the same structures, 94 r²SCAN barriers, none of them O₂'s, differed in VASP by 0.05 eV (root mean square; 4% of their mean), and the oxide ion's by 9%. Against the RPA at the same structures, 131 barriers of F, Cl, N₂ and the oxide ion differed by 8% in r²SCAN, 4% in HSE06, 5% in DD-PBE0 and 14% in HISS (root mean squares, over their mean of 1.3 eV). These defects' prefactors weren't tested, and nor was the harmonic approximation.", "lab_check": "We know of no measured barrier or rate that is surely this defect's, so these values are unchecked.", "cell": {"atoms": "In24 Ga36 Zn12 O102", "side_Å": 13.03, "film's_density_g/cm³": 5.81}, "site": "cell 1, site 82, an O that was chosen at random, apart from its cell's others", "charges": [{"charge": "−1", "start": {"it_is": "a chloride ion", "its_anions": [{"atom": "Cl", "its_metals_(and_how_many_O_each_has)": "In at 2.47 Å (5 O), In at 2.67 Å (5 O)", "Bader_charge_e": -0.65}]}, "search": "21 relaxations at neighbouring places, 28 NEBs and 20 saddles, some of which may be the same", "hops": [{"hop": "Cl moves to another place", "its_move_Å": 2.26, "its_metals": {"kept": "none", "lost": "In2", "gained": "Ga"}, "saddles_on_the_way": 1, "film's_change": {"furthest_move": "O by 2.48 Å", "move_over_0.5_Å": "4 O, 1 Cl and 2 Ga", "bonds_broken": "2 In–O, 3 Ga–O and 1 Zn–O", "bonds_made": "4 Ga–O and 1 Zn–O"}, "saddle": {"its_unstable_mode_moves_most": "O", "its_anions": [{"atom": "Cl", "its_metals_(and_how_many_O_each_has)": "In at 2.80 Å (5 O)", "Bader_charge_e": -0.74}], "moving_O's_metals": "In at 1.95 Å (5 O), In at 1.99 Å (5 O)", "atoms_within_3.5_Å_of_the_moving_O_xyz": "O 0.00 0.00 0.00; In -0.36 -0.33 -1.89; In 0.99 -1.16 1.28; O -2.14 1.35 0.90; O 1.18 0.76 2.41; O -2.39 -0.93 -1.68; Cl 2.84 -0.86 -0.80; O -0.63 -1.95 2.38; O -1.13 1.64 -2.43; O 0.26 3.15 -0.54; In -3.27 -0.15 0.11; O 0.31 -2.62 -1.99; Ga 1.97 2.60 -0.73", "imaginary_wavenumber_cm⁻¹": 109}, "end": {"it_is": "a chloride ion", "its_anions": [{"atom": "Cl", "its_metals_(and_how_many_O_each_has)": "Ga at 2.40 Å (4 O)", "Bader_charge_e": -0.69}]}, "end_over_the_start_eV": {"r²SCAN": 0.62, "HSE06": 0.48, "DD-PBE0": 0.47, "HISS": 0.4, "HSE06, relaxed": 0.49}, "barrier_eV": {"r²SCAN": 1.94, "HSE06": 1.82, "DD-PBE0": 1.81, "HISS": 1.8, "HSE06, relaxed": 1.82}, "barrier's_range_across_methods": {"eV": 0.14, "percent_of_their_mean": 8}, "repeats": [{"method": "Exact exchange with RPA correlation in our DFT code, on r²SCAN's orbitals, with a screening cutoff of 200 eV and at the same k-point and structures. The program warns of so coarse a mesh, but in one InGaZnO₄ cell a 2×2×2 one moved a level and two barriers of vacancies or H by under 0.01 eV (about 1% of a barrier).", "barrier_eV": 1.88}], "zero-point_change_eV": 0.04, "rates": {"100 °C": {"prefactor_THz": 7.1, "log10_of_the_rate_per_second": {"r²SCAN": -13.4, "HSE06": -11.8, "DD-PBE0": -11.7, "HISS": -11.5, "HSE06, relaxed": -11.7}, "range_in_decades": 1.9}, "250 °C": {"prefactor_THz": 9.5, "log10_of_the_rate_per_second": {"r²SCAN": -5.8, "HSE06": -4.6, "DD-PBE0": -4.5, "HISS": -4.4, "HSE06, relaxed": -4.5}, "range_in_decades": 1.4}, "400 °C": {"prefactor_THz": 11.0, "log10_of_the_rate_per_second": {"r²SCAN": -1.5, "HSE06": -0.6, "DD-PBE0": -0.6, "HISS": -0.5, "HSE06, relaxed": -0.6}, "range_in_decades": 1.1}}}, {"hop": "Cl moves to another place", "its_move_Å": 3.71, "its_metals": {"kept": "In", "lost": "In", "gained": "In3"}, "saddles_on_the_way": 2, "film's_change": {"furthest_move": "Cl by 3.71 Å", "move_over_0.5_Å": "1 Cl, 11 O, 5 Ga and 2 In", "bonds_broken": "6 In–O, 5 Ga–O and 1 Zn–O", "bonds_made": "4 In–O, 4 Ga–O and 1 Zn–O"}, "saddle": {"its_unstable_mode_moves_most": "Cl", "its_anions": [{"atom": "Cl", "its_metals_(and_how_many_O_each_has)": "In at 2.49 Å (4 O), In at 2.51 Å (5 O), In at 2.98 Å (6 O)", "Bader_charge_e": -0.66}], "atoms_within_3.5_Å_of_the_moving_Cl_xyz": "Cl 0.00 0.00 0.00; In -0.25 -0.91 -2.31; In 1.28 -2.06 0.64; O 1.62 -0.26 2.18; O -2.56 0.99 -0.61; O 0.43 2.61 -1.05; In -1.34 2.67 0.06; O 0.97 -2.46 -1.49; O -0.44 -2.60 1.69; Ga 0.65 1.16 2.87; O -0.87 2.12 2.24; O -0.84 1.01 -2.95; Ga 2.18 2.10 -1.16; O -2.18 -1.75 -2.02; In -3.32 -0.97 -0.35", "imaginary_wavenumber_cm⁻¹": 59}, "end": {"it_is": "a chloride ion", "its_anions": [{"atom": "Cl", "its_metals_(and_how_many_O_each_has)": "In at 2.54 Å (5 O), In at 2.75 Å (5 O), In at 2.89 Å (5 O), In at 2.93 Å (5 O)", "Bader_charge_e": -0.69}]}, "end_over_the_start_eV": {"r²SCAN": 1.34, "HSE06": 1.08, "DD-PBE0": 1.02, "HISS": 0.81}, "barrier_eV": {"r²SCAN": 2.04, "HSE06": 2.04, "DD-PBE0": 2.05, "HISS": 2.12, "HSE06, relaxed": 2.05}, "barrier's_range_across_methods": {"eV": 0.08, "percent_of_their_mean": 4}, "zero-point_change_eV": 0.0, "rates": {"100 °C": {"prefactor_THz": 3.7, "log10_of_the_rate_per_second": {"r²SCAN": -15.1, "HSE06": -15.0, "DD-PBE0": -15.2, "HISS": -16.1, "HSE06, relaxed": -15.1}, "range_in_decades": 1.1}, "250 °C": {"prefactor_THz": 3.8, "log10_of_the_rate_per_second": {"r²SCAN": -7.1, "HSE06": -7.1, "DD-PBE0": -7.2, "HISS": -7.8, "HSE06, relaxed": -7.1}, "range_in_decades": 0.8}, "400 °C": {"prefactor_THz": 3.9, "log10_of_the_rate_per_second": {"r²SCAN": -2.7, "HSE06": -2.7, "DD-PBE0": -2.8, "HISS": -3.3, "HSE06, relaxed": -2.7}, "range_in_decades": 0.6}}, "notes": ["At the end, relaxing in HSE06 led to another structure, with a move of 1.1 Å, so that has no value.", "Much of the cell rearranges on the way, so its barrier and prefactor may depend strongly on the cell's size."]}], "barriers_of_the_other_hops_that_were_found,_in_r²SCAN_at_the_lower_cutoff_eV": [2.31, 2.41, 2.48]}], "note_on_the_runs": "A run of rough relaxations has up to four, with the time of all and the steps of the longest.", "run_times": ["rough r²SCAN relaxations of a search, in our DFT code, 6 runs (175 atoms): 489 to 1,602 s each on 4 vCPUs (AMD EPYC, AMD EPYC 9755, Intel Xeon).", "rough r²SCAN bands, with their saddles and descents, in our DFT code, 28 runs (175 atoms): 667 to 4,334 s each on 4 vCPUs (AMD EPYC, AMD EPYC 9755, Intel Xeon).", "r²SCAN saddle search and single point, in our DFT code, 2 runs (175 atoms): 352 to 409 s each on 8 vCPUs (AMD EPYC 9755, Intel Xeon).", "single points in HSE06, DD-PBE0, HISS, with the search for lower states, in our DFT code, 4 runs (175 atoms): 43 to 60 s each on one H100.", "HSE06 saddle search and single point, in our DFT code, 2 runs (175 atoms): 29 to 45 s each on one H100.", "r²SCAN relaxation and single point, in our DFT code, 2 runs (175 atoms): 365 to 368 s each on 8 vCPUs (Intel Xeon).", "HSE06 relaxation and single point, in our DFT code, 2 runs (175 atoms): 23 to 29 s each on one H100.", "the whole cell's rough r²SCAN force constants, by finite differences, in our DFT code, 3 runs (175 atoms): 189 to 220 s each on one H100.", "single point with r²SCAN, then the RPA, in our DFT code, 2 runs (175 atoms): 97 to 98 s each on one H100."]}